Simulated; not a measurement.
{"formula": "NiTi4Te8", "space_group": "C2/m", "property": "altermagnetism and spin splitting", "method": {"name": "r²SCAN+rVV10", "program": "dft", "known_error": "Its classing of a given order agreed with a second analysis for all 137 antiferromagnets in our tests, so it is as sure as the calculated order and structure."}, "notes": ["The values leave out spin–orbit coupling."], "caution": "The crystal's structure or ground state is in some doubt; see the notes after the results.", "structure": {"cell": {"a": 12.637, "b": 7.642, "c": 9.102, "beta": 133.65}, "sites": [["Ni", "2a", 0, 0, 0], ["Ti", "4h", 0, 0.2621, 0.5], ["Ti", "4i", 0.2528, 0, 0.0071], ["Te", "4i", 0.0451, 0, 0.3341], ["Te", "4i", 0.4483, 0, 0.6681], ["Te", "8j", 0.2011, 0.2516, 0.1687]], "relaxed_in": "r²SCAN+rVV10", "starting_structure": "a guess, made by putting other elements into another crystal's structure, and relaxing or resizing it with learned potentials"}, "values": {"is_altermagnet": false, "largest_spin_moment_within_a_sphere_μB": 0.4}, "ground_state": {"method": "r²SCAN+rVV10", "program": "dft", "energy_above_hull_meV_per_atom": 37, "magnetic_order": "antiferromagnetic", "kind_of_order_is_decided_in_this_method": false}, "notes_on_the_results": {"notes": ["In the calculated order, spins are parallel out to 7.38 Å, and opposed in all of the Ni–Ni pairs at 7.61 Å and in none at 7.64 Å. The real crystal's pattern can be another.", "It isn't an altermagnet, since a translation takes one spin's atoms to the other's, which makes the two spins' bands the same at every k-point. None of the orders that were searched is one.", "The remaining notes are on the crystal's structure and ground state.", "The magnetic order is undecided, since the lowest states are too close to rank with confidence. DFT often gives a metal weak moments that the real one lacks, so this one's may not be real."]}}